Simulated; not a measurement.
{"material": "amorphous Si₈₀La₁₀Mg₁₀ oxide", "family": "silicate, aluminate and oxynitride glasses", "design": {"Al": 0, "Mg": 10, "Sr": 0, "La": 10, "Y": 0, "Sc": 0, "Ta": 0, "Ti": 0, "nitrogen": 0}, "nominal_atomic_percent": {"Si": 28.07, "La": 3.51, "Mg": 3.51, "O": 64.91}, "method": "One small cell of this glass, which a learned potential quenched from the melt. r²SCAN in the DFT code relaxed the atoms without spin, in a cell whose volume the potential had set, and HSE06 was run on the result. A gap lies between a cell's highest filled and lowest empty levels at Γ, so tail and defect states count. The formation energy is from the elements' crystals and O₂ and N₂ molecules, with no correction. The quench is many orders of magnitude faster than any real melt's, and the glass has no hydrogen or pores, so a deposited film may be denser or lighter. This composition may crystallise or unmix when it is really melted.", "check_against_measurements": "None of these values has been checked against measurements.", "atoms_in_the_cell": {"La": 2, "Mg": 3, "O": 52, "Si": 23}, "shows_crystalline_order": false, "formation_energy_ev_per_atom": -2.956, "r2scan_gap_ev": 4.26, "hse06_gap_ev": 5.364, "relaxation": {"converged": true, "steps": 7, "energy_change_ev": -0.126, "largest_force_left_ev_per_angstrom": 0.054}, "structure_from_the_learned_potential": {"cubic_cell_side_angstrom": 10.588, "positions_angstrom": {"La": [[5.433, 8.289, 9.693], [9.049, 7.174, 4.048]], "Mg": [[6.302, 8.865, 5.743], [0.977, 6.597, 6.511], [7.772, 5.716, 0.06]], "O": [[1.776, 0.416, 7.994], [4.937, 9.582, 4.019], [10.261, 2.639, 9.577], [5.148, 8.37, 7.184], [4.222, 1.664, 4.182], [2.853, 1.205, 1.663], [3.578, 3.82, 0.993], [8.851, 9.676, 2.745], [7.49, 2.34, 10.019], [5.361, 8.561, 1.428], [0.637, 5.71, 4.84], [7.51, 0.87, 1.474], [1.735, 5.668, 10.511], [4.421, 0.416, 8.441], [6.771, 0.704, 3.87], [8.29, 4.079, 3.741], [1.115, 3.411, 0.949], [4.484, 6.555, 8.763], [5.764, 4.897, 3.805], [2.587, 3.733, 4.74], [9.462, 9.244, 0.159], [2.622, 7.263, 7.023], [2.913, 2.03, 9.78], [0.317, 4.863, 8.256], [1.924, 1.204, 5.43], [4.704, 6.046, 5.969], [9.263, 2.985, 1.568], [1.984, 5.21, 2.608], [6.576, 3.347, 1.844], [10.156, 7.845, 6.13], [7.543, 5.844, 1.989], [3.866, 2.372, 6.673], [6.198, 2.409, 7.796], [4.349, 7.147, 3.516], [10.38, 10.528, 6.367], [10.277, 7.688, 2.225], [8.153, 9.3, 5.606], [8.595, 3.436, 7.792], [9.782, 4.995, 0.0], [0.291, 3.437, 3.656], [0.361, 2.468, 7.043], [5.545, 0.426, 6.089], [9.032, 9.175, 8.166], [7.749, 7.507, 9.801], [6.841, 4.716, 9.315], [10.407, 7.231, 9.325], [9.13, 1.51, 3.622], [3.012, 9.176, 2.297], [5.159, 1.696, 0.531], [6.715, 7.201, 4.692], [2.754, 10.037, 10.323], [0.739, 10.165, 1.628]], "Si": [[7.004, 4.578, 2.804], [2.324, 10.283, 1.345], [6.702, 2.099, 0.815], [9.419, 3.021, 3.205], [0.354, 5.762, 9.658], [10.221, 3.415, 0.383], [4.18, 7.017, 7.223], [9.421, 9.229, 6.571], [2.168, 4.626, 1.132], [5.039, 1.436, 7.295], [4.463, 8.582, 2.749], [9.138, 8.289, 9.5], [3.112, 2.296, 5.225], [10.036, 9.164, 1.672], [7.221, 3.305, 8.712], [10.16, 3.349, 8.109], [3.636, 2.226, 0.651], [8.06, 0.5, 2.945], [5.309, 0.524, 4.457], [5.361, 6.316, 4.508], [0.946, 0.982, 6.706], [1.393, 4.582, 4.004], [2.915, 0.558, 9.105]]}}, "structure_relaxed_by_dft": {"cubic_cell_side_angstrom": 10.588, "positions_angstrom": {"La": [[5.48, 8.325, 9.712], [9.025, 7.195, 4.044]], "Mg": [[6.327, 8.833, 5.762], [1.106, 6.727, 6.375], [7.748, 5.725, 0.066]], "O": [[1.77, 0.424, 7.988], [4.928, 9.549, 4.064], [10.243, 2.59, 9.594], [5.223, 8.36, 7.232], [4.201, 1.629, 4.165], [2.859, 1.207, 1.661], [3.559, 3.816, 0.997], [8.858, 9.693, 2.708], [7.473, 2.345, 10.012], [5.375, 8.518, 1.48], [0.658, 5.692, 4.838], [7.49, 0.873, 1.452], [1.731, 5.645, 10.504], [4.404, 0.431, 8.416], [6.749, 0.683, 3.842], [8.273, 4.086, 3.754], [1.082, 3.388, 0.97], [4.512, 6.607, 8.84], [5.743, 4.896, 3.816], [2.592, 3.729, 4.714], [9.509, 9.257, 0.126], [2.684, 7.319, 7.08], [2.899, 2.031, 9.781], [0.316, 4.82, 8.271], [1.898, 1.219, 5.416], [4.725, 6.046, 6.022], [9.22, 3.003, 1.577], [1.972, 5.207, 2.598], [6.564, 3.363, 1.836], [10.216, 7.882, 6.077], [7.54, 5.839, 2.0], [3.861, 2.382, 6.641], [6.166, 2.431, 7.816], [4.303, 7.131, 3.571], [10.376, 10.54, 6.355], [10.285, 7.701, 2.217], [8.173, 9.276, 5.591], [8.577, 3.433, 7.805], [9.77, 4.976, 10.575], [0.276, 3.426, 3.637], [0.35, 2.467, 7.051], [5.558, 0.445, 6.087], [9.044, 9.146, 8.14], [7.799, 7.492, 9.811], [6.826, 4.728, 9.313], [10.438, 7.214, 9.302], [9.106, 1.51, 3.613], [3.014, 9.177, 2.31], [5.148, 1.708, 0.519], [6.696, 7.196, 4.685], [2.772, 10.046, 10.323], [0.747, 10.183, 1.618]], "Si": [[6.979, 4.587, 2.816], [2.339, 10.278, 1.351], [6.691, 2.121, 0.81], [9.39, 3.032, 3.213], [0.347, 5.737, 9.649], [10.188, 3.399, 0.39], [4.232, 7.037, 7.282], [9.445, 9.221, 6.552], [2.142, 4.601, 1.123], [5.028, 1.454, 7.28], [4.456, 8.547, 2.776], [9.17, 8.27, 9.488], [3.104, 2.286, 5.2], [10.052, 9.167, 1.65], [7.201, 3.325, 8.72], [10.144, 3.328, 8.138], [3.625, 2.231, 0.642], [8.05, 0.501, 2.917], [5.299, 0.492, 4.462], [5.348, 6.305, 4.546], [0.939, 0.989, 6.706], [1.384, 4.564, 3.988], [2.911, 0.562, 9.101]]}}, "run_times": ["a learned potential's quench at 7 K/ps in LAMMPS, 4 melts to a run, 4 runs (399 atoms): 3,033 to 3,108 s each on 4 vCPUs (AMD EPYC).", "a learned potential's quench of 6 small cells in LAMMPS (80 atoms): 210 s on 4 vCPUs (AMD EPYC).", "r²SCAN relaxation, 6 runs (80 to 82 atoms): 30 to 78 s each on 16 vCPUs (Intel Xeon).", "r²SCAN single point, 6 runs (80 to 82 atoms): 9 to 14 s each on 16 vCPUs (Intel Xeon).", "HSE06 single point, 6 runs (80 to 82 atoms): 14 to 39 s each on 16 vCPUs (AMD EPYC, Intel Xeon)."]}